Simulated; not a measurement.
{"material": "Pnma Ir₃Si₄(100) on I4/mmm Pr₂O₂Te(101)", "family": "metals on semiconductors and insulators", "design": {"substrate": "Pr2O2Te", "film": "Ir3Si4", "fit": 1}, "method": "One abrupt interface between two stoichiometric slabs in vacuum, at 0 K, with the film strained to the substrate. Indices are on the axes of each space group's standard setting. Each crystal was relaxed beforehand in r²SCAN+rVV10 in VASP. The learned potential PET-MAD ranked its faces and endings, and with D3 chose the arrangement, and but for magnetic metals and some other magnets set the film's thinning and inner displacements and each slab's far face, which DFT holds as they are. r²SCAN+rVV10 in our DFT code (PAW, 480 eV, dipole correction) relaxed up to 6 Å on each side of the interface, and the same atoms of each slab alone, for up to three pairs of endings. The values are those of the pair with the highest work of separation less the cost of its two cuts, which is the potential's less what the bare slabs gain in DFT. Band edges are those of the unstrained bulk crystals in HSE06, plus any spin–orbit shift from r²SCAN in VASP, lined up by the atoms' potentials in each slab's middle, and followed to the interface along any field there.", "check_against_measurements": {"summary": "The barriers were compared with published measurements on 249 pairs, whatever face was measured and with a pair's two barriers related by its measured gap, and were 0.45 eV off for electrons and 0.53 for holes (root mean square), with the largest misses on wide gaps. Their differences between two substrates under one metal beat predicting none, though for electrons only narrowly without the gaps of over 5 eV, but those between two metals on one substrate didn't: they were 0.44 eV off against 0.38, though 70% of those measured at 0.2 eV or more had the right sign. The works were compared with those of 62 pairs, mostly from liquid drops on ceramics or glass and then raised by 28% (the median by which the solid metals' calculated surface energies exceed their liquids' measured surface tensions), and were 0.76 J/m² too high on average, most of all on nitrides, SiC and diamond, and their differences were worse than predicting none (1.04 against 0.54 J/m²). The dipole is unchecked. Where two metals' barriers were calculated to differ by 0.65 eV or more, the measured difference was typically a third of that, so a ranking of metals is the calculation's, and may not hold in real contacts. The 25 electron barriers that were calculated at 0.6 eV or less, with 1.5 eV or more for holes, were 0.5 eV too low on average. About a fifth of the library was added after this comparison: most of its magnets, ordered alloys and semimetals, every crystal of over 24 atoms, and those with Pr, Nd or a noble gas. Eleven electron barriers with those metals, seven of them Cr's, were then 0.77 eV off, or 0.43 without Cr on BN, which was 2.2 eV too low. Three more were stopped unfinished.", "properties": {"electron barrier": {"bar": "missed, with an error in a change of substrate of 0.63 eV, against a bar of 0.40 and 1.31 for predicting no change", "least_change_taken_as_resolved": "0.65 eV"}, "hole barrier": {"bar": "missed, with an error in a change of substrate of 0.80 eV, against a bar of 0.40 and 1.71 for predicting no change", "least_change_taken_as_resolved": "0.8 eV"}}, "failed": {"a barrier's change between two metals on one substrate": "an error of 0.44 eV, against a bar of 0.40 and 0.38 for predicting no change", "work of separation": "an error in a change of 1.04 J/m², against a bar of 0.45 and 0.54 for predicting no change"}}, "known_limit": "Against measurements of liquid metals on crystals with a gap, this method's works of separation did worse than predicting no change. They are those of ideal, clean faces, and can be many times the measured ones, above all on diamond, SiC and nitrides.", "warnings": ["The 4f electrons of Pr are held in the core, as for a trivalent atom, by pslibrary's PAW files with an added f projector that was set by agreement with VASP.", "In real Pr₂O₂Te, 4f levels can lie inside this gap, which may then be narrower, and neither code has them.", "Only those faces of Ir₃Si₄ that have small cells were tried, so it may have one of lower energy.", "Nothing tests how far the two crystals would react in time, or whether this interface could be grown. Other faces, endings or oxygen contents can give very different values."], "caution": "Some of these results are doubtful; see the notes after them.", "substrate": {"formula": "Pr2O2Te", "space_group": "I4/mmm", "lattice_lengths_A": [4.078, 4.078, 12.969], "face": "(101)", "cells_in_the_ending": 1, "outer_planes_before_relaxing": "Pr, O at 0.4 Å, Te at 1.3 Å, O at 2.3 Å", "on_the_relaxed_bare_face": "each element's outermost atom lies at a depth of 0.0 Å for Pr, 0.1 Å for O and 1.1 Å for Te", "hse06_gap_eV": 2.25, "r2scan_rvv10_gap_without_spin_orbit_coupling_eV": 2.06, "spin_orbit_coupling_included": true, "bare_ionisation_energy_eV": 3.15, "bare_electron_affinity_eV": 0.9}, "film": {"formula": "Ir3Si4", "space_group": "Pnma", "lattice_lengths_A": [18.859, 3.691, 5.79], "face": "(100)", "cells_in_the_ending": 1, "outer_planes_before_relaxing": "Si, Ir₂ at 1.0 Å, Si at 1.6 Å, Si at 2.6 Å", "on_the_relaxed_bare_face": "each element's outermost atom lies at a depth of 0.0 Å for Si and 1.6 Å for Ir", "note": "The lattice lengths are the unstrained crystal's, and the bare levels the strained film's.", "bare_work_function_eV": 4.68}, "fit": "4 cells of Ir₃Si₄(100) on 3 of Pr₂O₂Te(101), with [010] along [1-1-1], in 83.2 Å² and 187 atoms; the film is strained by +1.2% and −3.9% in the plane and +1.0% along its normal", "values": {"electron_barrier_eV": 1.15, "hole_barrier_eV": 1.1, "work_of_separation_J_per_m2": 1.64, "shortest_distance_across_A": 1.67, "interface_dipole_eV": 2.63}, "standard_errors": {}, "definitions": {"electron_barrier_eV": "The substrate's conduction edge less the Fermi level.", "hole_barrier_eV": "The Fermi level less the substrate's valence edge.", "work_of_separation_J_per_m2": "The energy to part the interface into two relaxed slabs, with the film still strained.", "shortest_distance_across_A": "The shortest distance between an atom of the substrate and one of the film.", "interface_dipole_eV": "How far joining raises the film's levels against the substrate's, from where a common vacuum level puts them."}, "search": ["the learned potential PET-MAD, with D3's dispersion, relaxed 48 placings of 3 pairs of endings, and has a work of separation of 1.52 J/m² for this one", "Pr₂O₂Te ends, before relaxing and in one cell of its face, in Pr, O at 0.4 Å, Te at 1.3 Å, O at 2.3 Å", "Ir₃Si₄ ends, before relaxing and in one cell of its face, in Si, Ir₂ at 1.0 Å, Si at 1.6 Å, Si at 2.6 Å", "the potential has no spin, and was given La in place of Pr"], "other_endings": ["in the same DFT with Ir₃Si₄ ending in Si, Si at 1.0 Å, Ir₂ at 1.6 Å, Si at 2.6 Å, which ranks 0.19 J/m² behind: electron barrier 1.11 eV, hole barrier 1.14 eV, dipole +2.69 eV and work of separation 1.28 J/m², with a bare work function of 4.70 eV for Ir₃Si₄ and Si–O nearest across (its joined cell's furthest atom, of Te, moved 0.99 Å)", "in the same DFT with Ir₃Si₄ ending in Si, Ir at 0.3 Å, Ir at 1.5 Å, Si at 1.9 Å, which ranks 0.38 J/m² behind: electron barrier 1.02 eV, hole barrier 1.23 eV, dipole +2.80 eV and work of separation 1.07 J/m², with a bare work function of 4.72 eV for Ir₃Si₄ and Si–O nearest across (its joined cell's furthest atom, of Te, moved 0.83 Å)"], "bonding": "shortest distance across 1.67 Å (Si–O, the film's atom first); contacts within 1.17 times their covalent radii and 0.7 Å of both atoms' shortest: Si–O 2.4 per nm² at 1.67–1.69 Å, Si–Te 1.2 per nm² at 2.74 Å, Si–Pr 2.4 per nm² at 2.85–3.43 Å, Ir–Pr 6.0 per nm² at 3.27–3.58 Å", "structure": {"cell_A": [[2.039, 6.798, 0.0], [-12.235, 0.0, 0.0], [0.0, 0.0, 51.2]], "symbols": "Pr O Te O Pr Pr O Te O Pr Pr O Te O Pr Pr O Te O Pr Pr O Te O Pr Pr O Te O Pr Pr O Te O Pr Pr O Te O Pr Pr O Te O Pr Pr O Te O Pr Pr O Te O Pr Pr O Te O Pr Pr O Te O Pr Pr O Te O Pr Pr O Te O Pr Si Ir Ir Si Si Si Ir Ir Si Si Si Ir Ir Si Si Ir Ir Si Si Si Ir Ir Si Si Si Ir Ir Si Si Ir Ir Si Si Si Ir Ir Si Si Si Ir Ir Si Si Ir Ir Si Si Si Ir Ir Si Si Si Ir Ir Si Si Ir Ir Si Si Si Ir Ir Si Si Si Ir Ir Si Si Ir Ir Si Si Si Ir Ir Si Si Si Ir Ir Si Si Ir Ir Si Si Si Ir Ir Si Si Si Ir Ir Si Si Ir Ir Si Si Si Ir Ir Si Si Si Ir Ir Si", "substrate_atoms": 75, "positions_from_the_learned_potential_A": [[-8.16, 0.41, 6.55], [-6.12, 1.42, 6.69], [-8.16, 4.77, 7.62], [-8.16, 1.12, 8.66], [-6.12, 2.3, 8.93], [-6.12, 6.18, 10.3], [-6.12, 0.57, 10.61], [-8.16, 3.67, 11.6], [-6.12, 6.76, 12.58], [-6.12, 1.09, 12.93], [-6.12, 5.02, 14.17], [-8.16, 6.15, 14.52], [-8.16, 2.45, 15.49], [-6.12, 5.54, 16.47], [-8.16, 6.67, 16.82], [-6.12, 3.8, 18.06], [-8.16, 4.93, 18.41], [-8.16, 1.22, 19.38], [-6.09, 4.33, 20.37], [-8.16, 5.5, 20.67], [-6.1, 2.59, 22.0], [-8.23, 3.68, 22.19], [-8.2, 0.1, 23.26], [-6.2, 3.42, 24.14], [-8.14, 4.44, 24.36], [-4.08, 0.41, 6.55], [-2.04, 1.42, 6.69], [-4.08, 4.77, 7.62], [-4.08, 1.12, 8.66], [-2.04, 2.3, 8.93], [-2.04, 6.18, 10.3], [-2.04, 0.57, 10.61], [-4.08, 3.67, 11.6], [-2.04, 6.76, 12.58], [-2.04, 1.09, 12.93], [-2.04, 5.02, 14.17], [-4.08, 6.15, 14.52], [-4.08, 2.45, 15.49], [-2.04, 5.54, 16.47], [-4.08, 6.67, 16.82], [-2.04, 3.8, 18.06], [-4.08, 4.93, 18.41], [-4.08, 1.22, 19.38], [-2.02, 4.35, 20.43], [-4.09, 5.49, 20.72], [-2.0, 2.71, 22.16], [-4.01, 3.8, 22.39], [-4.09, 0.27, 23.53], [-1.92, 3.51, 24.62], [-4.31, 4.56, 24.65], [0.0, 0.41, 6.55], [-10.2, 1.42, 6.69], [0.0, 4.77, 7.62], [0.0, 1.12, 8.66], [-10.2, 2.3, 8.93], [-10.2, 6.18, 10.3], [-10.2, 0.57, 10.61], [0.0, 3.67, 11.6], [-10.2, 6.76, 12.58], [-10.2, 1.09, 12.93], [-10.2, 5.02, 14.17], [0.0, 6.15, 14.52], [0.0, 2.45, 15.49], [-10.2, 5.54, 16.47], [0.0, 6.67, 16.82], [-10.2, 3.8, 18.06], [0.0, 4.93, 18.41], [0.0, 1.22, 19.38], [-10.24, 4.33, 20.35], [0.02, 5.53, 20.69], [-10.25, 2.55, 21.91], [0.02, 3.88, 22.44], [-12.19, 0.1, 23.2], [-10.23, 3.05, 24.33], [0.14, 4.79, 24.62], [1.27, 4.52, 44.65], [-0.45, 3.19, 43.63], [-2.11, 5.55, 43.65], [-10.51, 2.53, 43.19], [-0.34, 5.0, 42.07], [-9.47, 4.07, 41.37], [0.71, 2.83, 40.94], [-1.02, 5.21, 39.77], [-3.11, 3.99, 39.42], [0.0, 3.05, 38.66], [-2.09, 5.56, 37.65], [-10.49, 2.54, 37.06], [0.05, 4.88, 37.02], [-1.71, 3.57, 35.97], [-10.63, 4.42, 35.25], [-9.9, 2.33, 34.21], [-0.56, 5.09, 34.16], [0.21, 3.01, 33.57], [-2.3, 5.61, 32.57], [0.19, 4.86, 31.79], [-10.98, 2.69, 31.49], [-1.61, 5.41, 30.24], [-0.59, 3.24, 29.78], [-10.34, 2.54, 29.25], [-0.58, 5.17, 27.93], [0.2, 3.06, 27.44], [-2.76, 5.39, 27.35], [-1.9, 3.44, 26.31], [-4.34, 6.22, 44.65], [-6.06, 4.89, 43.63], [-9.76, 0.45, 43.65], [-3.88, 4.23, 43.19], [-5.95, 6.7, 42.07], [-2.84, 5.77, 41.37], [-4.9, 4.53, 40.94], [-8.67, 0.11, 39.77], [-8.72, 5.69, 39.42], [-5.6, 4.75, 38.66], [-9.73, 0.46, 37.65], [-3.87, 4.24, 37.06], [-5.56, 6.57, 37.02], [-7.32, 5.27, 35.97], [-4.0, 6.12, 35.25], [-3.27, 4.03, 34.21], [-6.16, 6.79, 34.16], [-5.4, 4.71, 33.57], [-9.94, 0.51, 32.57], [-5.41, 6.57, 31.8], [-4.32, 4.39, 31.48], [-9.25, 0.38, 30.29], [-6.25, 4.97, 29.88], [-3.7, 4.16, 29.22], [-8.22, 0.27, 28.02], [-5.46, 4.9, 27.68], [-10.34, 0.87, 27.58], [-7.71, 5.49, 27.01], [0.25, 1.12, 44.65], [0.57, 6.59, 43.63], [-3.13, 2.15, 43.65], [-9.49, 5.93, 43.19], [-1.36, 1.6, 42.07], [-10.49, 0.67, 41.37], [1.73, 6.23, 40.94], [-2.04, 1.81, 39.77], [-4.13, 0.59, 39.42], [1.02, 6.45, 38.66], [-3.1, 2.16, 37.65], [-9.47, 5.94, 37.06], [-0.97, 1.48, 37.02], [-2.73, 0.17, 35.97], [-11.65, 1.02, 35.25], [-8.88, 5.73, 34.21], [-1.58, 1.7, 34.16], [1.23, 6.41, 33.57], [-3.32, 2.21, 32.57], [-0.82, 1.47, 31.8], [-9.95, 6.08, 31.46], [-2.6, 1.99, 30.26], [0.49, 6.61, 29.85], [-9.1, 5.8, 29.2], [-1.55, 1.56, 27.88], [1.4, 6.27, 27.72], [-3.67, 2.47, 27.48], [-4.3, 0.59, 26.21], [-5.36, 2.82, 44.65], [-7.08, 1.49, 43.63], [-8.74, 3.85, 43.65], [-4.9, 0.83, 43.19], [-6.97, 3.3, 42.07], [-3.86, 2.37, 41.37], [-5.92, 1.13, 40.94], [-7.65, 3.51, 39.77], [-9.74, 2.29, 39.42], [-6.62, 1.35, 38.66], [-8.71, 3.86, 37.65], [-4.89, 0.84, 37.06], [-6.58, 3.18, 37.02], [-8.34, 1.87, 35.97], [-5.02, 2.72, 35.25], [-4.29, 0.63, 34.21], [-7.18, 3.4, 34.16], [-6.42, 1.31, 33.57], [-8.92, 3.91, 32.57], [-6.41, 3.16, 31.81], [-5.32, 0.97, 31.47], [-8.21, 3.65, 30.3], [-7.09, 1.54, 29.88], [-4.47, 0.7, 29.18], [-7.0, 3.18, 27.78], [-6.16, 1.07, 27.67], [-9.23, 3.79, 27.55], [-10.32, 2.51, 25.9]], "relaxed_positions_A": [[-8.16, 0.41, 6.55], [-6.12, 1.42, 6.69], [-8.16, 4.77, 7.62], [-8.16, 1.12, 8.66], [-6.12, 2.3, 8.93], [-6.12, 6.18, 10.3], [-6.12, 0.57, 10.61], [-8.16, 3.67, 11.6], [-6.12, 6.76, 12.58], [-6.12, 1.09, 12.93], [-6.12, 5.02, 14.17], [-8.16, 6.15, 14.52], [-8.16, 2.45, 15.49], [-6.12, 5.54, 16.47], [-8.16, 6.67, 16.82], [-6.12, 3.8, 18.06], [-8.16, 4.93, 18.41], [-8.16, 1.22, 19.38], [-6.09, 4.29, 20.36], [-8.15, 5.45, 20.68], [-6.09, 2.6, 22.03], [-8.23, 3.64, 22.17], [-8.18, 0.05, 23.14], [-6.19, 3.39, 24.17], [-8.15, 4.42, 24.33], [-4.08, 0.41, 6.55], [-2.04, 1.42, 6.69], [-4.08, 4.77, 7.62], [-4.08, 1.12, 8.66], [-2.04, 2.3, 8.93], [-2.04, 6.18, 10.3], [-2.04, 0.57, 10.61], [-4.08, 3.67, 11.6], [-2.04, 6.76, 12.58], [-2.04, 1.09, 12.93], [-2.04, 5.02, 14.17], [-4.08, 6.15, 14.52], [-4.08, 2.45, 15.49], [-2.04, 5.54, 16.47], [-4.08, 6.67, 16.82], [-2.04, 3.8, 18.06], [-4.08, 4.93, 18.41], [-4.08, 1.22, 19.38], [-2.01, 4.32, 20.42], [-4.1, 5.46, 20.71], [-2.0, 2.72, 22.17], [-4.02, 3.8, 22.4], [-4.07, 0.26, 23.49], [-1.95, 3.55, 24.6], [-4.32, 4.58, 24.63], [0.0, 0.41, 6.55], [-10.2, 1.42, 6.69], [0.0, 4.77, 7.62], [0.0, 1.12, 8.66], [-10.2, 2.3, 8.93], [-10.2, 6.18, 10.3], [-10.2, 0.57, 10.61], [0.0, 3.67, 11.6], [-10.2, 6.76, 12.58], [-10.2, 1.09, 12.93], [-10.2, 5.02, 14.17], [0.0, 6.15, 14.52], [0.0, 2.45, 15.49], [-10.2, 5.54, 16.47], [0.0, 6.67, 16.82], [-10.2, 3.8, 18.06], [0.0, 4.93, 18.41], [0.0, 1.22, 19.38], [-10.24, 4.3, 20.34], [0.02, 5.5, 20.69], [-10.25, 2.53, 21.91], [0.03, 3.85, 22.43], [-12.22, 0.08, 23.17], [-10.23, 3.04, 24.31], [0.16, 4.78, 24.57], [1.26, 4.55, 44.64], [-0.46, 3.22, 43.62], [-2.12, 5.58, 43.64], [-10.52, 2.56, 43.18], [-0.35, 5.03, 42.07], [-9.48, 4.1, 41.37], [0.7, 2.86, 40.94], [-1.03, 5.24, 39.77], [-3.12, 4.02, 39.42], [-0.01, 3.08, 38.66], [-2.09, 5.59, 37.65], [-10.5, 2.57, 37.06], [0.04, 4.91, 37.01], [-1.72, 3.6, 35.97], [-10.64, 4.45, 35.25], [-9.9, 2.36, 34.21], [-0.56, 5.12, 34.16], [0.2, 3.04, 33.57], [-2.31, 5.64, 32.56], [0.17, 4.89, 31.78], [-11.01, 2.72, 31.47], [-1.63, 5.47, 30.23], [-0.62, 3.27, 29.79], [-10.36, 2.56, 29.21], [-0.58, 5.18, 27.9], [0.19, 3.06, 27.41], [-2.75, 5.49, 27.36], [-1.91, 3.5, 26.29], [-4.35, 6.25, 44.64], [-6.07, 4.92, 43.62], [-9.77, 0.48, 43.64], [-3.89, 4.26, 43.18], [-5.96, 6.73, 42.07], [-2.85, 5.8, 41.37], [-4.91, 4.56, 40.94], [-8.68, 0.14, 39.77], [-8.73, 5.72, 39.42], [-5.61, 4.78, 38.66], [-9.74, 0.49, 37.65], [-3.88, 4.27, 37.06], [-5.57, 6.6, 37.01], [-7.32, 5.3, 35.97], [-4.01, 6.15, 35.25], [-3.28, 4.06, 34.21], [-6.17, 6.82, 34.16], [-5.41, 4.74, 33.57], [-9.95, 0.54, 32.56], [-5.42, 6.6, 31.8], [-4.36, 4.42, 31.48], [-9.28, 0.4, 30.29], [-6.24, 4.99, 29.93], [-3.63, 4.17, 29.22], [-8.14, 0.18, 28.06], [-5.44, 4.81, 27.74], [-10.27, 0.83, 27.58], [-7.58, 5.48, 26.91], [0.24, 1.15, 44.64], [0.56, 6.62, 43.62], [-3.14, 2.18, 43.64], [-9.5, 5.96, 43.18], [-1.37, 1.63, 42.07], [-10.5, 0.7, 41.37], [1.72, 6.26, 40.94], [-2.05, 1.84, 39.77], [-4.14, 0.62, 39.42], [1.01, 6.48, 38.66], [-3.11, 2.19, 37.65], [-9.48, 5.97, 37.06], [-0.98, 1.51, 37.01], [-2.74, 0.2, 35.97], [-11.66, 1.05, 35.25], [-8.89, 5.76, 34.21], [-1.58, 1.73, 34.16], [1.22, 6.44, 33.57], [-3.32, 2.24, 32.56], [-0.85, 1.49, 31.78], [-9.96, 6.12, 31.45], [-2.65, 1.99, 30.24], [0.48, 6.64, 29.84], [-9.1, 5.85, 29.19], [-1.56, 1.59, 27.86], [1.39, 6.32, 27.71], [-3.65, 2.49, 27.46], [-4.33, 0.65, 26.18], [-5.37, 2.85, 44.64], [-7.09, 1.52, 43.62], [-8.75, 3.88, 43.64], [-4.91, 0.86, 43.18], [-6.98, 3.33, 42.07], [-3.87, 2.4, 41.37], [-5.93, 1.16, 40.94], [-7.66, 3.54, 39.77], [-9.75, 2.32, 39.42], [-6.63, 1.38, 38.66], [-8.72, 3.89, 37.65], [-4.89, 0.87, 37.06], [-6.59, 3.21, 37.01], [-8.34, 1.9, 35.97], [-5.03, 2.75, 35.25], [-4.3, 0.66, 34.21], [-7.19, 3.43, 34.16], [-6.43, 1.34, 33.57], [-8.93, 3.94, 32.56], [-6.45, 3.19, 31.8], [-5.36, 1.01, 31.45], [-8.27, 3.7, 30.28], [-7.13, 1.56, 29.88], [-4.52, 0.73, 29.1], [-7.1, 3.29, 27.99], [-6.23, 1.24, 27.63], [-9.26, 3.91, 27.54], [-10.33, 2.53, 25.89]], "largest_force_eV_per_A": 0.058}, "notes_on_the_results": {"warnings": ["The joined cell has rearranged, moving an atom of Si in Ir₃Si₄ by 1.9 Å, and another search could end elsewhere.", "Alone, the slab of Ir₃Si₄ has rearranged, moving an atom of Si by 1.9 Å, much as in the joined cell. Its bare levels are that slab's, and the work is measured against it."]}, "run_times": ["structure search with the learned potential PET-MAD and D3 (187 atoms): 358 s on 16 vCPUs (Intel Xeon).", "r²SCAN+rVV10 potentials and edges of a bulk crystal in our DFT code (5 atoms): 6 s on 16 vCPUs (AMD EPYC).", "HSE06 band edges of a bulk crystal in our DFT code (5 atoms): 37 s on 16 vCPUs (Intel Xeon).", "r²SCAN+rVV10 relaxation of a slab in our DFT code, 7 runs (75 to 187 atoms): 153 to 2,353 s each on 16 vCPUs (Intel Xeon).", "r²SCAN+rVV10 single point of a slab in our DFT code, 3 runs (187 atoms): 367 to 621 s each on 60 vCPUs (AMD EPYC, Intel Xeon).", "r²SCAN+rVV10 single point of a slab in our DFT code, 4 runs (75 to 112 atoms): 97 to 413 s each on 16 vCPUs (Intel Xeon)."]}